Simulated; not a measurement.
{"material": "Pm-3m RuAl(110) on Cmm2 V₂MoO₈(010)", "family": "metals on semiconductors and insulators", "design": {"substrate": "V2MoO8", "film": "RuAl", "fit": 1}, "method": "One abrupt interface between two stoichiometric slabs in vacuum, at 0 K, with the film strained to the substrate. Indices are on the axes of each space group's standard setting. Each crystal was relaxed beforehand in r²SCAN+rVV10 in VASP. The learned potential PET-MAD ranked its faces and endings, and with D3 chose the arrangement, and but for magnetic metals and some other magnets set the film's thinning and inner displacements and each slab's far face, which DFT holds as they are. r²SCAN+rVV10 in our DFT code (PAW, 480 eV, dipole correction) relaxed up to 6 Å on each side of the interface, and the same atoms of each slab alone, for up to three pairs of endings. The values are those of the pair with the highest work of separation less the cost of its two cuts, which is the potential's less what the bare slabs gain in DFT. Band edges are those of the unstrained bulk crystals in HSE06, plus any spin–orbit shift from r²SCAN in VASP, lined up by the atoms' potentials in each slab's middle, and followed to the interface along any field there.", "check_against_measurements": {"summary": "The barriers were compared with published measurements on 249 pairs, whatever face was measured and with a pair's two barriers related by its measured gap, and were 0.45 eV off for electrons and 0.53 for holes (root mean square), with the largest misses on wide gaps. Their differences between two substrates under one metal beat predicting none, though for electrons only narrowly without the gaps of over 5 eV, but those between two metals on one substrate didn't: they were 0.44 eV off against 0.38, though 70% of those measured at 0.2 eV or more had the right sign. The works were compared with those of 62 pairs, mostly from liquid drops on ceramics or glass and then raised by 28% (the median by which the solid metals' calculated surface energies exceed their liquids' measured surface tensions), and were 0.76 J/m² too high on average, most of all on nitrides, SiC and diamond, and their differences were worse than predicting none (1.04 against 0.54 J/m²). The dipole is unchecked. Where two metals' barriers were calculated to differ by 0.65 eV or more, the measured difference was typically a third of that, so a ranking of metals is the calculation's, and may not hold in real contacts. The 25 electron barriers that were calculated at 0.6 eV or less, with 1.5 eV or more for holes, were 0.5 eV too low on average. About a fifth of the library was added after this comparison: most of its magnets, ordered alloys and semimetals, every crystal of over 24 atoms, and those with Pr, Nd or a noble gas. Eleven electron barriers with those metals, seven of them Cr's, were then 0.77 eV off, or 0.43 without Cr on BN, which was 2.2 eV too low. Three more were stopped unfinished.", "properties": {"electron barrier": {"bar": "missed, with an error in a change of substrate of 0.63 eV, against a bar of 0.40 and 1.31 for predicting no change", "least_change_taken_as_resolved": "0.65 eV"}, "hole barrier": {"bar": "missed, with an error in a change of substrate of 0.80 eV, against a bar of 0.40 and 1.71 for predicting no change", "least_change_taken_as_resolved": "0.8 eV"}}, "failed": {"a barrier's change between two metals on one substrate": "an error of 0.44 eV, against a bar of 0.40 and 0.38 for predicting no change", "work of separation": "an error in a change of 1.04 J/m², against a bar of 0.45 and 0.54 for predicting no change"}}, "known_limit": "Against measurements of liquid metals on crystals with a gap, this method's works of separation did worse than predicting no change. They are those of ideal, clean faces, and can be many times the measured ones, above all on diamond, SiC and nitrides. Our DFT code often warns that a k-mesh, which is shifted off Γ, lacks the crystal's symmetry. For 107 bulk crystals with that warning, the HSE06 gaps were within 0.1 eV of VASP's. Its effect on the slabs is untested.", "warnings": ["Nothing tests how far the two crystals would react in time, or whether this interface could be grown. Other faces, endings or oxygen contents can give very different values."], "caution": "Some of these results are doubtful; see the notes after them.", "substrate": {"formula": "V2MoO8", "space_group": "Cmm2", "lattice_lengths_A": [3.654, 19.198, 3.999], "face": "(010)", "cells_in_the_ending": 1, "outer_planes_before_relaxing": "O, VO at 0.4 Å, O at 2.1 Å", "on_the_relaxed_bare_face": "each element's outermost atom lies at a depth of 0.0 Å for O, 1.0 Å for V and 4.6 Å for Mo", "hse06_gap_eV": 1.95, "r2scan_rvv10_gap_without_spin_orbit_coupling_eV": 1.01, "spin_orbit_coupling_included": true, "bare_ionisation_energy_eV": 8.75, "bare_electron_affinity_eV": 6.81}, "film": {"formula": "RuAl", "space_group": "Pm-3m", "lattice_lengths_A": [2.979, 2.979, 2.979], "face": "(110)", "cells_in_the_ending": 1, "outer_planes_before_relaxing": "RuAl, RuAl at 2.1 Å", "on_the_relaxed_bare_face": "each element's outermost atom lies at a depth of 0.0 Å for Al and 0.0 Å for Ru", "note": "The lattice lengths are the unstrained crystal's, and the bare levels the strained film's.", "bare_work_function_eV": 4.83}, "fit": "6 cells of RuAl(110) on 5 of V₂MoO₈(010), with [1-10] along [201], in 73.1 Å² and 237 atoms; the film is strained by +2.1% and −5.0% in the plane and +1.2% along its normal", "values": {"electron_barrier_eV": -0.12, "hole_barrier_eV": 2.06, "work_of_separation_J_per_m2": 1.99, "shortest_distance_across_A": 1.77, "interface_dipole_eV": -1.86}, "standard_errors": {"electron_barrier_eV": 0.2, "hole_barrier_eV": 0.2, "interface_dipole_eV": 0.2}, "definitions": {"electron_barrier_eV": "The substrate's conduction edge less the Fermi level.", "hole_barrier_eV": "The Fermi level less the substrate's valence edge.", "work_of_separation_J_per_m2": "The energy to part the interface into two relaxed slabs, with the film still strained.", "shortest_distance_across_A": "The shortest distance between an atom of the substrate and one of the film.", "interface_dipole_eV": "How far joining raises the film's levels against the substrate's, from where a common vacuum level puts them.", "standard_errors": "Rough allowances for tied endings, a field in a slab, charge in r²SCAN's bands or a semimetal's gap on the k-mesh. They aren't statistical, and leave out the method's own error."}, "search": ["the learned potential PET-MAD, with D3's dispersion, relaxed 32 placings, and has a work of separation of 2.19 J/m² for this one", "V₂MoO₈ ends, before relaxing and in one cell of its face, in O, VO at 0.4 Å, O at 2.1 Å", "RuAl ends, before relaxing and in one cell of its face, in RuAl, RuAl at 2.1 Å"], "other_endings": [], "bonding": "shortest distance across 1.77 Å (Al–O, the film's atom first); contacts within 1.17 times their covalent radii and 0.7 Å of both atoms' shortest: Al–O 8.2 per nm² at 1.77–2.01 Å, Ru–O 13.7 per nm² at 2.09–2.37 Å, Ru–V 4.1 per nm² at 2.56–2.67 Å", "structure": {"cell_A": [[-7.308, 3.999, 0.0], [-3.654, -7.998, 0.0], [0.0, 0.0, 53.76]], "symbols": "O V O O Mo O O O O V O O V O O Mo O O O O V O O V O O Mo O O O O V O O V O O Mo O O O O V O O V O O Mo O O O O V O O V O O Mo O O O O V O O V O O Mo O O O O V O O V O O Mo O O O O V O O V O O Mo O O O O V O O V O O Mo O O O O V O O V O O Mo O O O O V O O V O O Mo O O O O V O O V O O Mo O O O O V O O V O O Mo O O O O V O O V O O Mo O O O O V O Ru Al Ru Al Ru Al Ru Al Ru Al Ru Al Ru Al Ru Al Ru Al Ru Al Ru Al Ru Al Ru Al Ru Al Ru Al Ru Al Ru Al Ru Al Ru Al Ru Al Ru Al Ru Al Ru Al Ru Al Ru Al Ru Al Ru Al Ru Al Ru Al Ru Al Ru Al Ru Al Ru Al Ru Al Ru Al Ru Al", "substrate_atoms": 165, "positions_from_the_learned_potential_A": [[-5.6, -0.55, 6.96], [-3.59, -0.22, 7.36], [-7.37, -2.63, 7.13], [-7.31, -0.4, 9.1], [-7.44, -0.09, 10.97], [-7.39, -2.39, 10.97], [-5.54, -0.47, 10.98], [-3.65, -0.39, 12.83], [-7.31, -2.42, 14.56], [-7.31, -0.03, 14.57], [-5.48, -0.35, 14.97], [-7.31, -0.35, 16.55], [-5.48, -0.03, 16.95], [-5.48, -2.42, 16.96], [-5.48, -0.39, 18.68], [-5.48, -0.1, 20.56], [-5.48, -2.4, 20.56], [-7.31, -0.46, 20.56], [-5.48, -0.39, 22.43], [-5.48, -2.42, 24.16], [-5.48, -0.03, 24.17], [-7.31, -0.35, 24.57], [-5.48, -0.35, 26.14], [-3.65, -0.03, 26.55], [-7.31, -2.42, 26.55], [-7.31, -0.39, 28.28], [-7.32, -0.2, 30.1], [-7.31, -2.47, 30.21], [-5.48, -0.51, 30.28], [-3.59, -0.15, 32.13], [-7.07, -2.66, 34.08], [-7.33, -0.95, 33.75], [-5.33, -0.8, 34.1], [-9.26, -4.55, 6.96], [-7.24, -4.22, 7.36], [-7.37, 1.37, 7.13], [-7.31, 3.6, 9.1], [-0.13, -0.09, 10.97], [-7.39, 1.61, 10.97], [-9.19, -4.47, 10.98], [-7.31, -4.39, 12.83], [-7.31, 1.58, 14.56], [-7.31, 3.97, 14.57], [-9.14, -4.35, 14.97], [-7.31, 3.65, 16.55], [-9.14, -4.03, 16.95], [-5.48, 1.58, 16.96], [-9.14, -4.39, 18.68], [-9.14, -4.1, 20.56], [-5.48, 1.6, 20.56], [-7.31, 3.53, 20.56], [-9.14, -4.39, 22.43], [-5.48, 1.58, 24.16], [-9.14, -4.03, 24.17], [-7.31, 3.65, 24.57], [-9.14, -4.35, 26.14], [-7.31, -4.03, 26.55], [-7.31, 1.58, 26.55], [-7.31, 3.6, 28.28], [-7.32, 3.75, 30.11], [-7.33, 1.51, 30.18], [-9.14, -4.57, 30.33], [-7.19, -4.51, 32.13], [-7.39, 0.37, 35.11], [-10.93, -3.94, 33.74], [-9.2, -3.93, 34.09], [-1.95, -0.55, 6.96], [-7.24, 3.78, 7.36], [-3.72, -2.63, 7.13], [-3.66, -0.4, 9.1], [-3.78, -0.09, 10.97], [-3.74, -2.39, 10.97], [-1.88, -0.47, 10.98], [-7.31, 3.6, 12.83], [-3.65, -2.42, 14.56], [-3.65, -0.03, 14.57], [-1.83, -0.35, 14.97], [-3.65, -0.35, 16.55], [-1.83, -0.03, 16.95], [-1.83, -2.42, 16.96], [-1.83, -0.39, 18.68], [-1.83, -0.1, 20.56], [-1.83, -2.4, 20.56], [-3.65, -0.46, 20.56], [-1.83, -0.39, 22.43], [-1.83, -2.42, 24.16], [-1.83, -0.03, 24.17], [-3.65, -0.35, 24.57], [-1.83, -0.35, 26.14], [-7.31, 3.97, 26.55], [-3.65, -2.42, 26.55], [-3.65, -0.39, 28.28], [-3.65, -0.13, 30.09], [-3.68, -2.38, 30.07], [-1.84, -0.57, 30.25], [-7.49, 3.11, 32.41], [-3.41, -3.43, 35.04], [-3.86, 0.07, 33.75], [-2.36, -0.34, 34.63], [-5.6, -4.55, 6.96], [-3.59, -4.22, 7.36], [-3.72, 1.37, 7.13], [-7.31, -4.4, 9.1], [-7.44, -4.09, 10.97], [-3.74, 1.61, 10.97], [-5.54, -4.47, 10.98], [-3.65, -4.39, 12.83], [-3.65, 1.58, 14.56], [-7.31, -4.03, 14.57], [-5.48, -4.35, 14.97], [-7.31, -4.35, 16.55], [-5.48, -4.03, 16.95], [-5.48, -6.42, 16.96], [-5.48, -4.39, 18.68], [-5.48, -4.1, 20.56], [-5.48, -6.39, 20.56], [-7.31, -4.46, 20.56], [-5.48, -4.39, 22.43], [-5.48, -6.42, 24.16], [-5.48, -4.03, 24.17], [-7.31, -4.35, 24.57], [-5.48, -4.35, 26.14], [-3.65, -4.03, 26.55], [-3.65, 1.58, 26.55], [-7.31, -4.39, 28.28], [-7.3, -4.19, 30.11], [-3.63, 1.59, 30.09], [-5.45, -4.53, 30.24], [-3.65, -3.93, 32.21], [-4.22, 1.76, 34.11], [-7.37, -4.47, 33.77], [-5.61, -4.71, 34.56], [-9.26, -0.55, 6.96], [-7.24, -0.22, 7.36], [-3.72, -6.63, 7.13], [-3.66, -4.4, 9.1], [-3.78, -4.09, 10.97], [-3.74, -6.39, 10.97], [-9.19, -0.47, 10.98], [-7.31, -0.39, 12.83], [-3.65, -6.42, 14.56], [-3.65, -4.03, 14.57], [-9.14, -0.35, 14.97], [-3.65, -4.35, 16.55], [-9.14, -0.03, 16.95], [-9.14, -2.42, 16.96], [-9.14, -0.39, 18.68], [-9.14, -0.1, 20.56], [-9.14, -2.4, 20.56], [-3.65, -4.46, 20.56], [-9.14, -0.39, 22.43], [-9.14, -2.42, 24.16], [-9.14, -0.03, 24.17], [-3.65, -4.35, 24.57], [-9.14, -0.35, 26.14], [-7.31, -0.03, 26.55], [-3.65, -6.42, 26.55], [-3.65, -4.39, 28.28], [-3.66, -4.08, 30.09], [-3.66, -6.56, 30.35], [-9.17, -0.55, 30.28], [-7.34, -0.47, 32.19], [-4.15, -6.37, 33.19], [-3.64, -4.73, 33.65], [-9.24, -1.17, 34.09], [-2.46, 1.06, 46.8], [-1.24, -1.27, 46.78], [-0.63, 0.06, 44.68], [-3.07, -0.27, 44.7], [-2.46, 1.06, 42.58], [-1.24, -1.27, 42.57], [-0.63, 0.08, 40.44], [-3.06, -0.26, 40.46], [-2.46, 1.09, 38.32], [-1.24, -1.27, 38.36], [-0.69, -0.06, 36.09], [-3.1, -0.29, 36.38], [-6.11, 3.06, 46.8], [-4.89, 0.73, 46.78], [-4.28, 2.06, 44.68], [-6.72, 1.73, 44.7], [-6.11, 3.06, 42.58], [-4.89, 0.73, 42.57], [-4.28, 2.07, 40.45], [-6.72, 1.76, 40.47], [-6.11, 3.08, 38.29], [-4.89, 0.74, 38.34], [-4.3, 2.03, 36.17], [-6.74, 1.75, 36.25], [-3.67, -1.6, 46.8], [-2.46, -3.94, 46.78], [-1.85, -2.61, 44.68], [-4.28, -2.94, 44.7], [-3.68, -1.61, 42.58], [-2.46, -3.94, 42.57], [-1.85, -2.6, 40.47], [-4.29, -2.95, 40.45], [-3.69, -1.59, 38.37], [-2.46, -3.94, 38.38], [-1.84, -2.69, 36.32], [-4.39, -2.79, 36.37], [-7.33, 0.4, 46.8], [-6.11, -1.94, 46.78], [-5.5, -0.61, 44.68], [-7.94, -0.94, 44.7], [-7.33, 0.39, 42.58], [-6.11, -1.94, 42.57], [-5.5, -0.6, 40.47], [-7.95, -0.96, 40.46], [-7.3, 0.41, 38.41], [-6.13, -1.94, 38.34], [-5.53, -0.57, 36.16], [-7.92, -0.93, 36.49], [-4.89, -4.27, 46.8], [-3.67, -6.6, 46.78], [-3.07, -5.27, 44.68], [-5.5, -5.61, 44.7], [-4.89, -4.27, 42.58], [-3.68, -6.6, 42.57], [-3.07, -5.28, 40.44], [-5.5, -5.59, 40.44], [-4.9, -4.28, 38.28], [-3.68, -6.61, 38.24], [-2.97, -5.19, 36.15], [-5.46, -5.61, 36.19], [-8.55, -2.27, 46.8], [-7.33, -4.6, 46.78], [-6.72, -3.27, 44.68], [-9.16, -3.61, 44.7], [-8.55, -2.27, 42.58], [-7.33, -4.61, 42.57], [-6.72, -3.28, 40.44], [-9.16, -3.62, 40.45], [-8.56, -2.33, 38.33], [-7.33, -4.6, 38.29], [-6.74, -3.25, 36.05], [-9.21, -3.65, 36.08]], "relaxed_positions_A": [[-5.6, -0.55, 6.96], [-3.59, -0.22, 7.36], [-7.37, -2.63, 7.13], [-7.31, -0.4, 9.1], [-7.44, -0.09, 10.97], [-7.39, -2.39, 10.97], [-5.54, -0.47, 10.98], [-3.65, -0.39, 12.83], [-7.31, -2.42, 14.56], [-7.31, -0.03, 14.57], [-5.48, -0.35, 14.97], [-7.31, -0.35, 16.55], [-5.48, -0.03, 16.95], [-5.48, -2.42, 16.96], [-5.48, -0.39, 18.68], [-5.48, -0.1, 20.56], [-5.48, -2.4, 20.56], [-7.31, -0.46, 20.56], [-5.48, -0.39, 22.43], [-5.48, -2.42, 24.16], [-5.48, -0.03, 24.17], [-7.31, -0.35, 24.57], [-5.48, -0.35, 26.14], [-3.65, -0.03, 26.55], [-7.31, -2.42, 26.55], [-7.31, -0.39, 28.28], [-7.32, -0.2, 30.11], [-7.31, -2.48, 30.23], [-5.48, -0.53, 30.23], [-3.56, -0.27, 32.16], [-7.06, -2.68, 34.05], [-7.41, -0.98, 33.73], [-5.36, -0.8, 34.09], [-9.26, -4.55, 6.96], [-7.24, -4.22, 7.36], [-7.37, 1.37, 7.13], [-7.31, 3.6, 9.1], [-0.13, -0.09, 10.97], [-7.39, 1.61, 10.97], [-9.19, -4.47, 10.98], [-7.31, -4.39, 12.83], [-7.31, 1.58, 14.56], [-7.31, 3.97, 14.57], [-9.14, -4.35, 14.97], [-7.31, 3.65, 16.55], [-9.14, -4.03, 16.95], [-5.48, 1.58, 16.96], [-9.14, -4.39, 18.68], [-9.14, -4.1, 20.56], [-5.48, 1.6, 20.56], [-7.31, 3.53, 20.56], [-9.14, -4.39, 22.43], [-5.48, 1.58, 24.16], [-9.14, -4.03, 24.17], [-7.31, 3.65, 24.57], [-9.14, -4.35, 26.14], [-7.31, -4.03, 26.55], [-7.31, 1.58, 26.55], [-7.31, 3.6, 28.28], [-7.32, 3.75, 30.14], [-7.33, 1.5, 30.19], [-9.13, -4.56, 30.26], [-7.2, -4.54, 32.11], [-7.42, 0.33, 35.12], [-10.9, -4.01, 33.68], [-9.19, -3.95, 34.06], [-1.95, -0.55, 6.96], [-7.24, 3.78, 7.36], [-3.72, -2.63, 7.13], [-3.66, -0.4, 9.1], [-3.78, -0.09, 10.97], [-3.74, -2.39, 10.97], [-1.88, -0.47, 10.98], [-7.31, 3.6, 12.83], [-3.65, -2.42, 14.56], [-3.65, -0.03, 14.57], [-1.83, -0.35, 14.97], [-3.65, -0.35, 16.55], [-1.83, -0.03, 16.95], [-1.83, -2.42, 16.96], [-1.83, -0.39, 18.68], [-1.83, -0.1, 20.56], [-1.83, -2.4, 20.56], [-3.65, -0.46, 20.56], [-1.83, -0.39, 22.43], [-1.83, -2.42, 24.16], [-1.83, -0.03, 24.17], [-3.65, -0.35, 24.57], [-1.83, -0.35, 26.14], [-7.31, 3.97, 26.55], [-3.65, -2.42, 26.55], [-3.65, -0.39, 28.28], [-3.65, -0.14, 30.1], [-3.67, -2.41, 30.1], [-1.84, -0.57, 30.18], [-7.47, 3.1, 32.3], [-3.44, -3.47, 35.04], [-3.87, -0.0, 33.76], [-2.4, -0.54, 34.73], [-5.6, -4.55, 6.96], [-3.59, -4.22, 7.36], [-3.72, 1.37, 7.13], [-7.31, -4.4, 9.1], [-7.44, -4.09, 10.97], [-3.74, 1.61, 10.97], [-5.54, -4.47, 10.98], [-3.65, -4.39, 12.83], [-3.65, 1.58, 14.56], [-7.31, -4.03, 14.57], [-5.48, -4.35, 14.97], [-7.31, -4.35, 16.55], [-5.48, -4.03, 16.95], [-5.48, -6.42, 16.96], [-5.48, -4.39, 18.68], [-5.48, -4.1, 20.56], [-5.48, -6.39, 20.56], [-7.31, -4.46, 20.56], [-5.48, -4.39, 22.43], [-5.48, -6.42, 24.16], [-5.48, -4.03, 24.17], [-7.31, -4.35, 24.57], [-5.48, -4.35, 26.14], [-3.65, -4.03, 26.55], [-3.65, 1.58, 26.55], [-7.31, -4.39, 28.28], [-7.3, -4.19, 30.11], [-3.64, 1.56, 30.14], [-5.45, -4.56, 30.2], [-3.68, -3.98, 32.2], [-4.14, 1.71, 34.09], [-7.36, -4.51, 33.76], [-5.62, -4.74, 34.58], [-9.26, -0.55, 6.96], [-7.24, -0.22, 7.36], [-3.72, -6.63, 7.13], [-3.66, -4.4, 9.1], [-3.78, -4.09, 10.97], [-3.74, -6.39, 10.97], [-9.19, -0.47, 10.98], [-7.31, -0.39, 12.83], [-3.65, -6.42, 14.56], [-3.65, -4.03, 14.57], [-9.14, -0.35, 14.97], [-3.65, -4.35, 16.55], [-9.14, -0.03, 16.95], [-9.14, -2.42, 16.96], [-9.14, -0.39, 18.68], [-9.14, -0.1, 20.56], [-9.14, -2.4, 20.56], [-3.65, -4.46, 20.56], [-9.14, -0.39, 22.43], [-9.14, -2.42, 24.16], [-9.14, -0.03, 24.17], [-3.65, -4.35, 24.57], [-9.14, -0.35, 26.14], [-7.31, -0.03, 26.55], [-3.65, -6.42, 26.55], [-3.65, -4.39, 28.28], [-3.65, -4.11, 30.1], [-3.65, -6.56, 30.38], [-9.17, -0.57, 30.23], [-7.36, -0.49, 32.16], [-4.13, -6.44, 33.22], [-3.69, -4.76, 33.65], [-9.26, -1.18, 34.06], [-2.44, 1.03, 46.82], [-1.23, -1.3, 46.8], [-0.62, 0.03, 44.7], [-3.06, -0.31, 44.72], [-2.45, 1.03, 42.6], [-1.23, -1.31, 42.59], [-0.62, 0.04, 40.46], [-3.05, -0.3, 40.47], [-2.45, 1.05, 38.35], [-1.23, -1.31, 38.38], [-0.66, -0.14, 36.14], [-3.12, -0.28, 36.42], [-6.1, 3.03, 46.82], [-4.88, 0.7, 46.8], [-4.27, 2.03, 44.7], [-6.71, 1.69, 44.72], [-6.1, 3.03, 42.6], [-4.88, 0.69, 42.59], [-4.26, 2.03, 40.48], [-6.7, 1.73, 40.47], [-6.08, 3.04, 38.3], [-4.88, 0.71, 38.38], [-4.31, 2.0, 36.2], [-6.72, 1.7, 36.26], [-3.66, -1.64, 46.82], [-2.45, -3.97, 46.8], [-1.84, -2.64, 44.7], [-4.27, -2.97, 44.72], [-3.66, -1.64, 42.6], [-2.45, -3.97, 42.59], [-1.83, -2.65, 40.49], [-4.27, -3.0, 40.45], [-3.68, -1.63, 38.38], [-2.45, -3.96, 38.37], [-1.86, -2.66, 36.22], [-4.4, -2.81, 36.38], [-7.32, 0.36, 46.82], [-6.1, -1.97, 46.8], [-5.49, -0.64, 44.7], [-7.93, -0.97, 44.72], [-7.32, 0.36, 42.6], [-6.1, -1.97, 42.59], [-5.5, -0.65, 40.48], [-7.93, -1.0, 40.46], [-7.3, 0.38, 38.4], [-6.12, -1.98, 38.35], [-5.52, -0.61, 36.18], [-7.92, -0.97, 36.5], [-4.88, -4.3, 46.82], [-3.66, -6.64, 46.8], [-3.06, -5.3, 44.7], [-5.49, -5.64, 44.72], [-4.88, -4.3, 42.6], [-3.67, -6.64, 42.59], [-3.06, -5.32, 40.44], [-5.48, -5.62, 40.45], [-4.89, -4.33, 38.26], [-3.67, -6.66, 38.26], [-2.97, -5.24, 36.18], [-5.44, -5.71, 36.17], [-8.53, -2.3, 46.82], [-7.32, -4.64, 46.8], [-6.71, -3.3, 44.7], [-9.15, -3.64, 44.72], [-8.54, -2.3, 42.6], [-7.32, -4.64, 42.59], [-6.71, -3.31, 40.46], [-9.15, -3.65, 40.46], [-8.55, -2.36, 38.32], [-7.31, -4.63, 38.3], [-6.74, -3.3, 36.02], [-9.21, -3.67, 36.05]], "largest_force_eV_per_A": 0.055}, "notes_on_the_results": {"warnings": ["Alone, the slab of V₂MoO₈ has states deep in its gap, as a face that isn't fully reconstructed does. Its bare levels, the dipole and the work may therefore be far from a real surface's, and so may the line-up where the crystals hardly bond.", "The Fermi level has reached r²SCAN's own conduction band, whose carriers hold it back, so the barriers are less sure. The edges are read just behind the relaxed atoms.", "A negative barrier's size isn't reliable, since the edges were corrected after the charge had settled, and the k-mesh misses the band's extremum. It means that there is little or no barrier, and that the other is about the gap.", "The joined cell has rearranged, moving an atom of O in V₂MoO₈ by 1.9 Å, and another search could end elsewhere.", "The crystals have begun to react or mix, and the values include that. These atoms have lost at least half of their shortest bonds to their own crystal, and are bonded to the other: 1 O of V₂MoO₈ (from V to Al).", "Alone, the slab of V₂MoO₈ has rearranged, moving an atom of O by 2.6 Å. Its bare levels are that slab's, and the work is measured against it."]}, "run_times": ["structure search with the learned potential PET-MAD and D3 (237 atoms): 573 s on 16 vCPUs (Intel Xeon).", "r²SCAN+rVV10 potentials and edges of a bulk crystal in our DFT code (11 atoms): 14 s on 16 vCPUs (Intel Xeon).", "HSE06 band edges of a bulk crystal in our DFT code (11 atoms): 19 s on 16 vCPUs (Intel Xeon).", "r²SCAN+rVV10 relaxation of a slab in our DFT code, 3 runs (72 to 237 atoms): 174 to 1,851 s each on 16 vCPUs (Intel Xeon).", "r²SCAN+rVV10 single point of a slab in our DFT code (237 atoms): 360 s on 60 vCPUs (Intel Xeon).", "r²SCAN+rVV10 single point of a slab in our DFT code, 2 runs (72 to 165 atoms): 68 to 1,060 s each on 16 vCPUs (Intel Xeon)."]}